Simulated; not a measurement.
{"formula": "Zr5GaSi3", "space_group": "P6_3/mcm", "property": "plasma frequency and Fermi velocity", "method": {"name": "r²SCAN", "program": "The DFT code and BoltzTraP2 26.3.1", "known_error": "In our tests on 28 metals, its plasma frequencies missed the measured ones by 13% in the median and were mostly too high, most of all in the magnets Fe and FeSn, at 1.7 and 2.6 times the measured."}, "notes": ["BoltzTraP2 interpolated the bands from 2400 irreducible k-points. The sums over the Fermi surface are at 300 K, without spin–orbit coupling. The plasma frequency is Drude's, unscreened. All electrons are taken to have one mean free path λ, which isn't calculated. Correlations that make electrons heavier are left out."], "values": {"plasma_frequency_eV": 2.86, "rms_fermi_velocity_1e5_m_per_s": 3.08, "resistivity_times_mean_free_path_1e-16_ohm_m2": 20.7, "lowest_plasma_frequency_eV": 2.11, "highest_plasma_frequency_eV": 3.96, "resistivity_times_mean_free_path_along_best_axis_1e-16_ohm_m2": 11.8, "resistivity_times_mean_free_path_along_worst_axis_1e-16_ohm_m2": 32.9}, "structure": {"cell": {"a": 8.235, "c": 5.672}, "sites": [["Zr", "4d", "1/3", "2/3", 0], ["Zr", "6g", 0.2756, 0, 0.25], ["Ga", "2b", 0, 0, 0], ["Si", "6g", 0.6147, 0, 0.25]], "relaxed_in": "r²SCAN", "starting_structure": "a guess, made by putting other elements into another crystal's structure, and relaxing or resizing it with learned potentials"}, "ground_state": {"method": "r²SCAN", "program": "dft", "energy_above_hull_meV_per_atom": 108, "magnetic_order": "none"}, "notes_on_the_results": {"notes": ["The plasma frequency is 2.11 eV in the ab plane and 3.96 along c, with a root mean square of 2.86. On their own k-mesh, these sums have 0.61 states per eV and atom at the Fermi level.", "The resistivity times λ is 32.9 × 10⁻¹⁶ Ω m² in the ab plane and 11.8 along c, with a harmonic mean of 20.7."]}, "run_times": {"this_property": ["r²SCAN single point with band energies, 12 runs (18 atoms, 175 k-points): from 8 s (bands at 70 k-points) to 2.4 min (bands at 1,200 k-points) on 16 vCPUs, summing to 8.8 min.", "BoltzTraP2, band interpolation and Boltzmann transport, 6 runs (18 atoms, 8 bands): from 3 s (70 irreducible k-points) to 80 s (2,400 irreducible k-points) on 4 vCPUs (AMD EPYC), summing to 1.8 min.", "Together these used 2.5 vCPU-hours."]}}